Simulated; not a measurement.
{"series": "The ideal strength of fcc Rh in tension along [1 0 0], by pressure", "what_changes": "the hydrostatic pressure", "about": "These values are gathered from the members' own records, and the series may have further members that aren't given here. A pair of members is compared in the methods that have both. The methods disagree on it if two put it in opposite orders, each by more than any stated margin, and it's otherwise too close to tell if one is within that margin. Signs are counted likewise. A percentage is null where the mean size is within the margin. Agreement between methods doesn't show that they're right.", "quantities": [{"quantity": "the peak stress, in GPa", "methods_and_checks": [{"for": ["-2 GPa", "4 GPa", "8 GPa"], "about": "The ideal strength is the first peak of the true stress against the engineering strain, along a path that keeps the cell's periodicity and the symmetry that the load leaves. It is an upper bound for a crystal with no defects, and real ones usually fail far below it. Each functional followed its own path in VASP 6.6.1 (a patched build). Values of this sort haven't been checked against measurements."}, {"for": ["0 GPa"], "about": "The ideal strength is the first peak of the true stress against the engineering strain, along a path that keeps the cell's periodicity and the symmetry that the load leaves. It is an upper bound for a crystal with no defects, and real ones usually fail far below it. Each functional followed its own path in VASP 6.6.1 (a patched build). On the cases calculated so far, the main method missed its check against published measurements, most of them taken from abstracts or at second hand: the limit in tension should be at least the strength of the best whiskers, nanowires and sheets, and was 2.4 times that at the median of 31 axes. But it was over 10% below in 5, mostly fcc metals along [1 1 0], whose measurements are themselves doubtful. Over all, the order was right in 84% of the pairs whose measurements differ by over 30%."}], "members": [{"member": "-2 GPa", "note": "In r²SCAN the path becomes unstable at about 10.6% strain and 26.8 GPa, which is 77% of its highest stress, by a soft phonon at q = (0.5, 1, 0). Beyond that the crystal would leave this path. It may fail there, or turn into a less symmetric form that carries more, which wasn't followed. At the highest stress, r²SCAN has a state with moments of up to 1.14 μB that is 30.6 meV an atom lower. On the same structure its stress is about 32.2 GPa, against 35.0 without spin.", "r2SCAN": 35.0, "PBEsol": 38.7, "RPBE": 30.6}, {"member": "0 GPa", "note": "In r²SCAN the path becomes unstable at about 10.8% strain and 27.9 GPa, which is 76% of its highest stress, by a soft phonon at q = (0.5, 1, 0). Beyond that the crystal would leave this path. It may fail there, or turn into a less symmetric form that carries more, which wasn't followed. At the highest stress, r²SCAN has a state with moments of up to 1.1 μB that is 25.6 meV an atom lower. On the same structure its stress is about 33.9 GPa, against 36.5 without spin.", "r2SCAN": 36.5, "PBEsol": 40.3, "RPBE": 32.2}, {"member": "4 GPa", "note": "In r²SCAN the path becomes unstable at about 11.1% strain and 29.9 GPa, which is 76% of its highest stress, by a soft phonon at q = (0.5, 1, 0). Beyond that the crystal would leave this path. It may fail there, or turn into a less symmetric form that carries more, which wasn't followed. At the highest stress, r²SCAN has a state with moments of up to 1.08 μB that is 21.7 meV an atom lower. On the same structure its stress is about 36.5 GPa, against 39.6 without spin.", "r2SCAN": 39.6, "PBEsol": 43.5, "RPBE": 35.4}, {"member": "8 GPa", "note": "In r²SCAN the path becomes unstable at about 11.4% strain and 32.0 GPa, which is 75% of its highest stress, by a soft phonon at q = (0.5, 1, 0). Beyond that the crystal would leave this path. It may fail there, or turn into a less symmetric form that carries more, which wasn't followed. At the highest stress, r²SCAN has a state with moments of up to 1.02 μB that is 13.7 meV an atom lower. On the same structure its stress is about 39.9 GPa, against 42.7 without spin.", "r2SCAN": 42.7, "PBEsol": 46.7, "RPBE": 38.6}], "agreement": {"margin": 0.2, "all methods": {"on_each_member's_sign": {"agree": 4, "disagree": 0}, "on_each_pair's_order": {"agree": 6, "disagree": 0}}, "PBEsol against r2SCAN": {"on_each_member's_sign": {"agree": 4, "disagree": 0}, "on_each_pair's_order": {"agree": 6, "disagree": 0}, "mean_difference": 3.85, "mean_absolute_difference_as_percent_of_the_mean_size": 10.0, "mean_absolute_difference_in_changes_between_members_as_percent_of_their_mean_size": 3.8}, "RPBE against r2SCAN": {"on_each_member's_sign": {"agree": 4, "disagree": 0}, "on_each_pair's_order": {"agree": 6, "disagree": 0}, "mean_difference": -4.25, "mean_absolute_difference_as_percent_of_the_mean_size": 11.1, "mean_absolute_difference_in_changes_between_members_as_percent_of_their_mean_size": 3.8}}}, {"quantity": "the strain at the peak, in per cent", "methods_and_checks": [{"for": ["-2 GPa", "4 GPa", "8 GPa"], "about": "The ideal strength is the first peak of the true stress against the engineering strain, along a path that keeps the cell's periodicity and the symmetry that the load leaves. It is an upper bound for a crystal with no defects, and real ones usually fail far below it. Each functional followed its own path in VASP 6.6.1 (a patched build). Values of this sort haven't been checked against measurements."}, {"for": ["0 GPa"], "about": "The ideal strength is the first peak of the true stress against the engineering strain, along a path that keeps the cell's periodicity and the symmetry that the load leaves. It is an upper bound for a crystal with no defects, and real ones usually fail far below it. Each functional followed its own path in VASP 6.6.1 (a patched build). On the cases calculated so far, the main method missed its check against published measurements, most of them taken from abstracts or at second hand: the limit in tension should be at least the strength of the best whiskers, nanowires and sheets, and was 2.4 times that at the median of 31 axes. But it was over 10% below in 5, mostly fcc metals along [1 1 0], whose measurements are themselves doubtful. Over all, the order was right in 84% of the pairs whose measurements differ by over 30%."}], "members": [{"member": "-2 GPa", "note": "In r²SCAN the path becomes unstable at about 10.6% strain and 26.8 GPa, which is 77% of its highest stress, by a soft phonon at q = (0.5, 1, 0). Beyond that the crystal would leave this path. It may fail there, or turn into a less symmetric form that carries more, which wasn't followed. At the highest stress, r²SCAN has a state with moments of up to 1.14 μB that is 30.6 meV an atom lower. On the same structure its stress is about 32.2 GPa, against 35.0 without spin.", "r2SCAN": 30.0, "PBEsol": 30.0, "RPBE": 30.0}, {"member": "0 GPa", "note": "In r²SCAN the path becomes unstable at about 10.8% strain and 27.9 GPa, which is 76% of its highest stress, by a soft phonon at q = (0.5, 1, 0). Beyond that the crystal would leave this path. It may fail there, or turn into a less symmetric form that carries more, which wasn't followed. At the highest stress, r²SCAN has a state with moments of up to 1.1 μB that is 25.6 meV an atom lower. On the same structure its stress is about 33.9 GPa, against 36.5 without spin.", "r2SCAN": 30.0, "PBEsol": 32.5, "RPBE": 30.0}, {"member": "4 GPa", "note": "In r²SCAN the path becomes unstable at about 11.1% strain and 29.9 GPa, which is 76% of its highest stress, by a soft phonon at q = (0.5, 1, 0). Beyond that the crystal would leave this path. It may fail there, or turn into a less symmetric form that carries more, which wasn't followed. At the highest stress, r²SCAN has a state with moments of up to 1.08 μB that is 21.7 meV an atom lower. On the same structure its stress is about 36.5 GPa, against 39.6 without spin.", "r2SCAN": 32.5, "PBEsol": 32.5, "RPBE": 32.5}, {"member": "8 GPa", "note": "In r²SCAN the path becomes unstable at about 11.4% strain and 32.0 GPa, which is 75% of its highest stress, by a soft phonon at q = (0.5, 1, 0). Beyond that the crystal would leave this path. It may fail there, or turn into a less symmetric form that carries more, which wasn't followed. At the highest stress, r²SCAN has a state with moments of up to 1.02 μB that is 13.7 meV an atom lower. On the same structure its stress is about 39.9 GPa, against 42.7 without spin.", "r2SCAN": 32.5, "PBEsol": 32.5, "RPBE": 32.5}], "agreement": {"margin": 2.0, "all methods": {"on_each_member's_sign": {"agree": 4, "disagree": 0}, "on_each_pair's_order": {"agree": 2, "disagree": 0, "too_close_to_tell": 4}}, "PBEsol against r2SCAN": {"on_each_member's_sign": {"agree": 4, "disagree": 0}, "on_each_pair's_order": {"agree": 2, "disagree": 0, "too_close_to_tell": 4}, "mean_difference": 0.625, "mean_absolute_difference_as_percent_of_the_mean_size": 2.0, "mean_absolute_difference_in_changes_between_members_as_percent_of_their_mean_size": null}, "RPBE against r2SCAN": {"on_each_member's_sign": {"agree": 4, "disagree": 0}, "on_each_pair's_order": {"agree": 4, "disagree": 0, "too_close_to_tell": 2}, "mean_difference": 0.0, "mean_absolute_difference_as_percent_of_the_mean_size": 0.0, "mean_absolute_difference_in_changes_between_members_as_percent_of_their_mean_size": null}}}]}